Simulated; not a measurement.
{"series": "Thermal ALD on NiSi(111) from Ni(PF3)4", "what_changes": "the co-reactant", "about": "These values are gathered from the members' own records, and the series may have further members that aren't given here. A pair of members is compared in the methods that have both. The methods disagree on it if two put it in opposite orders, each by more than any stated margin, and it's otherwise too close to tell if one is within that margin. Signs are counted likewise. A percentage is null where the mean size is within the margin. Agreement between methods doesn't show that they're right.", "quantities": [{"quantity": "the width of the film's window of self-limited growth up to 400 °C, in K (25 for each temperature in it)", "methods_and_checks": ["Our own mean-field simulations of thermal ALD on one face of the film, every 25 °C from 50 to 650 °C, with rate constants from plane-wave DFT: rev-vdW-DF2's structures and vibrations, and each functional's single points. Doses are 10 Pa of the precursor for 2 s and 100 Pa of each co-reactant for 10 s. optB88-vdW is close kin to rev-vdW-DF2, and RPBE has no dispersion, which can give a molecule a false barrier to landing. The model has only the film's own surface and buries free carbon only where a quantity says so, so it can miss the decomposition that ends a real window. It assumes that by-products never return, so that an uphill cycle can run, that a dose of Si or B limits itself, and that just one layer of a compound film can react in a cycle, and mixes freely. It also assumes that H and a co-reactant's own species don't crowd the precursor's, though in DFT's layers they do. Many windows rest on that, so a note gives rev-vdW-DF2's value with shared crowding where it differs. Each cycle has its own list of steps, whose choice can change a carbon-bearing precursor's growth hundreds of times, and decide whether there is any. A full layer can jam, since a step's products need their whole size in it, which can give a false lack of growth. Growth can be very sensitive to those sizes: making one residue 7% smaller cut one cycle's a hundredfold, and giving fragments that differ only in H their own sizes, in place of one, moved some onsets by over 200 K, in several functionals alike. Growth counts as the film's where it's near its composition, the precursor doesn't go on depositing with its residues, and no one foreign solid stays favoured, with over one atom a nm² of its foreign elements on the face, through all the doses (in unlimited growth, the precursor's) of the last cycle, or of most of the last ones where they swing. One usually is after some dose, so a real film may be impure. Growth doesn't count as self-limited where a longer dose of the precursor, or of a co-reactant with Al or Zn, was found to raise the deposit steeply, to several layers. All four functionals put every checked deposition from a halide, a carbonyl or RuO4 too far uphill, by about half of its enthalpy's mean size, so a lack of growth, or etching, may be false even where they agree. This model missed our pass mark against published processes (70% of each outcome right, and temperatures within 50 K, better than guessing their median and 75% in order). So did an earlier version, whose cases guided its changes. It ran at its own doses, on flat faces, and is fitted to no case, but wasn't built blind to any. Growth counted, self-limited or not, at any temperature that the paper tried, unless one foreign solid stayed favoured. The figures are rev-vdW-DF2's. Its new cases are too few for a pass. Of 6 processes that grew the metal, it grew it in 3, but all of those are just old cases with one more dose. In 6 that grew an oxide or a nitride, it grew no metal, but nothing else either. For 7 precursors, its temperatures of decomposition were a mean 219 K from the published ones (42% of the absolute temperature; +162 K with its sign), or 120 K (23%; +40 K) if their carbon can become graphite, against 85 K for guessing their median. Many of the published ones are only upper bounds, and one is disputed. On the old cases, which are no test of the changes, it grew the metal in 19 of the 24 that did (RPBE in 4, and rev-vdW-DF2 in 2 if every adsorbate crowds every other), and wrongly in 3 of the 11 that didn't. It was off by 78 K (16%; +58 K) in 18 lowest reported temperatures of growth, against 47 K for guessing, and by 267 K (50%; +255 K) in 8 of decomposition, or 126 K (24%; +37 K) with graphite, against 86 K. Temperatures outside 50 to 650 °C count as those ends, and without graphite 9 of the 15 precursors didn't decompose below 650 °C. Most of the processes that grew the metal burn the ligands of Ru, Rh or Ir, and none confirms the model's growth from a chloride, or of a silicide or an aluminide. The model also missed our pass mark on published processes for Co, Cu, Ni, Pt, W and four nitrides, with no silicide or aluminide among them. They were listed beforehand, but the model was then changed after runs on closely related cycles, and a few weren't calculated. In rev-vdW-DF2 it grew the metal in 13 of 15 that did (7 if every adsorbate crowds every other, and 4 in RPBE), though two of those were only a Cu precursor's own decomposition. The count stayed at 13 until more of nitrogen's steps were added, which made it 14, but that came after these results had been seen, so the gain is no test. It grew the metal in just 2 of 12 more that had been set aside as poorer tests. It grew a conducting nitride in 2 of 10 that did, and only from 450 °C. Of 28 that gave an oxide, another nitride or nothing, it wrongly grew the conductor in 11 (4 with that crowding), and nothing in 14. With O₂ or O₃ as the only co-reactant, all 12 processes of Co, Cu, Ni and W really gave oxides, but it gave the metal in 7. It was off by a mean 122 K (23% of the absolute temperature; +89 K with its sign) in 11 lowest reported temperatures of growth, most of all on the nitrides, against 79 K for guessing their median. In 11 temperatures of decomposition, many only bounds and none on Cu or Ni, it was off by 264 K (51%; +264 K), or 135 K (26%; +84 K) with graphite, against 66 K. Those figures count as 650 °C the 2 that didn't grow below that, and the 7 that didn't decompose (1 with graphite)."], "members": [{"member": "Si2Cl6 and then H2", "rev-vdW-DF2": 0.0, "r²SCAN+rVV10": 0.0, "optB88-vdW": 0.0, "RPBE": 0.0}, {"member": "Si2H6", "rev-vdW-DF2": 0.0, "r²SCAN+rVV10": 0.0, "optB88-vdW": 0.0, "RPBE": 0.0}, {"member": "Si3H8", "rev-vdW-DF2": 0.0, "r²SCAN+rVV10": 0.0, "optB88-vdW": 0.0, "RPBE": 0.0}, {"member": "SiCl4 and then H2", "rev-vdW-DF2": 0.0, "r²SCAN+rVV10": 0.0, "optB88-vdW": 0.0, "RPBE": 0.0}, {"member": "SiH2Cl2", "rev-vdW-DF2": 0.0, "r²SCAN+rVV10": 0.0, "optB88-vdW": 0.0, "RPBE": 0.0}, {"member": "SiH2I2", "rev-vdW-DF2": 0.0, "r²SCAN+rVV10": 0.0, "optB88-vdW": 0.0, "RPBE": 0.0}, {"member": "SiH3CH3", "rev-vdW-DF2": 0.0, "r²SCAN+rVV10": 0.0, "optB88-vdW": 0.0, "RPBE": 0.0}, {"member": "SiH3Cl", "rev-vdW-DF2": 0.0, "r²SCAN+rVV10": 0.0, "optB88-vdW": 0.0, "RPBE": 0.0}, {"member": "SiH3N(CH3)2", "rev-vdW-DF2": 0.0, "r²SCAN+rVV10": 0.0, "optB88-vdW": 0.0, "RPBE": 0.0}, {"member": "SiH4", "rev-vdW-DF2": 0.0, "r²SCAN+rVV10": 0.0, "optB88-vdW": 0.0, "RPBE": 0.0}, {"member": "SiH4 and then H2", "rev-vdW-DF2": 0.0, "r²SCAN+rVV10": 0.0, "optB88-vdW": 0.0, "RPBE": 0.0}, {"member": "SiHCl3 and then H2", "rev-vdW-DF2": 0.0, "r²SCAN+rVV10": 0.0, "optB88-vdW": 0.0, "RPBE": 0.0}], "agreement": {"margin": 25.0, "all methods but RPBE": {"on_each_member's_sign": {"agree": 0, "disagree": 0, "too_close_to_tell": 12}, "on_each_pair's_order": {"agree": 0, "disagree": 0, "too_close_to_tell": 66}}, "all methods": {"on_each_member's_sign": {"agree": 0, "disagree": 0, "too_close_to_tell": 12}, "on_each_pair's_order": {"agree": 0, "disagree": 0, "too_close_to_tell": 66}}, "r²SCAN+rVV10 against rev-vdW-DF2": {"on_each_member's_sign": {"agree": 0, "disagree": 0, "too_close_to_tell": 12}, "on_each_pair's_order": {"agree": 0, "disagree": 0, "too_close_to_tell": 66}, "mean_difference": 0.0, "mean_absolute_difference_as_percent_of_the_mean_size": null, "mean_absolute_difference_in_changes_between_members_as_percent_of_their_mean_size": null}, "optB88-vdW against rev-vdW-DF2": {"on_each_member's_sign": {"agree": 0, "disagree": 0, "too_close_to_tell": 12}, "on_each_pair's_order": {"agree": 0, "disagree": 0, "too_close_to_tell": 66}, "mean_difference": 0.0, "mean_absolute_difference_as_percent_of_the_mean_size": null, "mean_absolute_difference_in_changes_between_members_as_percent_of_their_mean_size": null}, "RPBE against rev-vdW-DF2": {"on_each_member's_sign": {"agree": 0, "disagree": 0, "too_close_to_tell": 12}, "on_each_pair's_order": {"agree": 0, "disagree": 0, "too_close_to_tell": 66}, "mean_difference": 0.0, "mean_absolute_difference_as_percent_of_the_mean_size": null, "mean_absolute_difference_in_changes_between_members_as_percent_of_their_mean_size": null}}}]}